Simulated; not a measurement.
{"material": "amorphous Si₆₆Y₃₄ oxide", "family": "silicate, aluminate and oxynitride glasses", "design": {"Al": 0, "Mg": 0, "Sr": 0, "La": 0, "Y": 34, "Sc": 0, "Ta": 0, "Ti": 0, "nitrogen": 0}, "nominal_atomic_percent": {"Si": 23.32, "Y": 12.01, "O": 64.66}, "method": "One small cell of this glass, which a learned potential quenched from the melt. r²SCAN in the DFT code relaxed the atoms without spin, in a cell whose volume the potential had set, and HSE06 was run on the result. A gap lies between a cell's highest filled and lowest empty levels at Γ, so tail and defect states count. The formation energy is from the elements' crystals and O₂ and N₂ molecules, with no correction. The quench is many orders of magnitude faster than any real melt's, and the glass has no hydrogen or pores, so a deposited film may be denser or lighter. This composition may crystallise or unmix when it is really melted.", "check_against_measurements": "None of these values has been checked against measurements.", "atoms_in_the_cell": {"O": 53, "Si": 19, "Y": 10}, "shows_crystalline_order": false, "formation_energy_ev_per_atom": -3.183, "r2scan_gap_ev": 4.587, "hse06_gap_ev": 5.602, "relaxation": {"converged": true, "steps": 10, "energy_change_ev": -0.139, "largest_force_left_ev_per_angstrom": 0.024}, "structure_from_the_learned_potential": {"cubic_cell_side_angstrom": 10.487, "positions_angstrom": {"O": [[9.578, 6.744, 0.245], [7.396, 6.328, 3.585], [3.346, 1.589, 6.805], [9.202, 1.641, 5.019], [7.169, 6.252, 0.883], [1.655, 6.755, 0.736], [4.012, 6.135, 6.843], [7.054, 9.081, 4.528], [6.393, 0.585, 2.869], [4.06, 1.592, 10.389], [0.041, 4.533, 1.153], [8.278, 0.296, 9.124], [3.526, 8.545, 10.419], [6.185, 0.275, 0.145], [2.049, 10.259, 2.088], [7.844, 8.081, 9.334], [1.657, 5.044, 6.774], [6.556, 5.737, 6.112], [2.525, 3.805, 1.886], [4.137, 6.082, 0.408], [10.095, 9.186, 8.388], [8.93, 2.341, 10.384], [1.801, 9.936, 7.338], [8.239, 2.645, 2.68], [5.561, 2.762, 5.882], [2.415, 6.766, 8.774], [7.828, 5.31, 9.164], [7.551, 8.9, 2.035], [10.071, 9.998, 0.853], [3.789, 1.172, 3.386], [1.114, 1.124, 4.164], [6.279, 2.961, 10.141], [9.407, 10.231, 3.281], [5.658, 1.429, 8.169], [9.185, 6.34, 5.341], [0.044, 9.56, 5.431], [7.864, 3.967, 4.853], [5.559, 0.159, 5.959], [1.616, 0.019, 9.91], [4.648, 6.305, 4.306], [5.46, 8.089, 6.29], [5.029, 8.739, 2.64], [7.711, 9.327, 7.031], [10.34, 3.823, 4.059], [0.069, 6.653, 2.787], [0.765, 1.877, 1.251], [5.668, 4.069, 2.098], [2.558, 9.573, 4.694], [1.746, 7.535, 6.201], [8.258, 2.716, 7.824], [0.069, 1.346, 8.313], [1.815, 3.537, 9.928], [4.288, 3.928, 8.56]], "Si": [[1.578, 9.172, 5.936], [8.068, 6.64, 10.068], [8.981, 2.997, 4.103], [8.467, 9.302, 8.477], [10.161, 0.43, 4.502], [5.587, 1.512, 9.793], [2.443, 0.36, 3.64], [0.763, 10.337, 8.523], [1.274, 3.408, 0.975], [9.008, 1.784, 8.857], [6.407, 9.469, 3.039], [4.931, 1.487, 6.686], [7.777, 5.6, 4.972], [2.473, 6.397, 7.221], [0.247, 6.184, 1.22], [0.951, 0.294, 0.915], [5.134, 6.583, 5.784], [2.971, 7.065, 10.305], [6.445, 9.319, 6.04]], "Y": [[8.251, 0.525, 1.308], [4.169, 10.136, 1.073], [8.963, 8.059, 3.46], [0.647, 5.569, 4.769], [7.792, 4.007, 0.889], [5.6, 2.491, 3.636], [2.41, 3.188, 7.9], [6.478, 3.928, 7.879], [4.097, 3.876, 0.322], [5.475, 6.412, 2.292]]}}, "structure_relaxed_by_dft": {"cubic_cell_side_angstrom": 10.487, "positions_angstrom": {"O": [[9.571, 6.777, 0.214], [7.364, 6.337, 3.582], [3.366, 1.611, 6.824], [9.209, 1.644, 5.048], [7.163, 6.254, 0.87], [1.656, 6.722, 0.697], [4.05, 6.119, 6.838], [7.014, 9.058, 4.506], [6.405, 0.605, 2.914], [4.064, 1.6, 10.388], [10.479, 4.537, 1.118], [8.24, 0.247, 9.078], [3.507, 8.508, 10.335], [6.191, 0.315, 0.195], [2.066, 10.307, 2.108], [7.812, 8.043, 9.283], [1.699, 5.066, 6.681], [6.58, 5.746, 6.094], [2.463, 3.859, 1.936], [4.124, 6.062, 0.403], [10.103, 9.141, 8.426], [8.875, 2.275, 10.396], [1.833, 9.921, 7.42], [8.263, 2.613, 2.688], [5.574, 2.759, 5.922], [2.413, 6.689, 8.741], [7.84, 5.286, 9.181], [7.529, 8.904, 2.04], [10.068, 9.995, 0.88], [3.78, 1.266, 3.425], [1.095, 1.158, 4.157], [6.252, 3.0, 10.119], [9.398, 10.213, 3.338], [5.673, 1.428, 8.196], [9.219, 6.301, 5.276], [0.094, 9.611, 5.49], [7.85, 3.96, 4.824], [5.569, 0.164, 5.975], [1.621, 0.026, 9.966], [4.643, 6.32, 4.296], [5.446, 8.096, 6.289], [5.007, 8.779, 2.586], [7.751, 9.275, 6.98], [10.342, 3.809, 4.044], [0.072, 6.655, 2.742], [0.725, 1.896, 1.276], [5.684, 4.079, 2.119], [2.603, 9.671, 4.752], [1.818, 7.579, 6.178], [8.257, 2.689, 7.827], [0.032, 1.293, 8.358], [1.838, 3.517, 9.966], [4.297, 3.936, 8.561]], "Si": [[1.629, 9.218, 5.98], [8.062, 6.629, 10.058], [8.982, 2.98, 4.113], [8.471, 9.262, 8.45], [10.168, 0.433, 4.53], [5.588, 1.531, 9.816], [2.456, 0.426, 3.66], [0.76, 10.31, 8.583], [1.248, 3.424, 0.994], [8.965, 1.734, 8.863], [6.378, 9.489, 3.028], [4.944, 1.482, 6.722], [7.785, 5.594, 4.945], [2.501, 6.399, 7.173], [0.235, 6.182, 1.175], [0.931, 0.316, 0.953], [5.152, 6.59, 5.767], [2.969, 7.019, 10.263], [6.449, 9.313, 6.025]], "Y": [[8.255, 0.543, 1.355], [4.126, 10.112, 0.982], [8.946, 8.036, 3.421], [0.692, 5.55, 4.676], [7.766, 3.998, 0.871], [5.623, 2.506, 3.684], [2.453, 3.222, 7.915], [6.484, 3.927, 7.88], [4.062, 3.858, 0.346], [5.465, 6.409, 2.273]]}}, "run_times": ["a learned potential's quench at 7 K/ps in LAMMPS, 4 melts to a run, 4 runs (399 atoms): 4,053 to 4,132 s each on 4 vCPUs (AMD EPYC).", "a learned potential's quench of 6 small cells in LAMMPS (82 atoms): 306 s on 4 vCPUs (AMD EPYC).", "r²SCAN relaxation, 6 runs (82 atoms): 29 to 74 s each on 16 vCPUs (AMD EPYC, Intel Xeon).", "r²SCAN single point, 6 runs (82 atoms): 5 to 11 s each on 16 vCPUs (AMD EPYC, Intel Xeon).", "HSE06 single point, 6 runs (82 atoms): 17 to 32 s each on 16 vCPUs (AMD EPYC)."]}